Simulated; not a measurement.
{"formula": "BaTi2F10", "space_group": "C2/c", "property": "effective masses", "method": {"name": "r²SCAN without spin–orbit coupling or phonons, as the bare bands' conductivity masses, averaged over each edge's carriers at 300 K", "program": "The DFT code and BoltzTraP2 26.3.1"}, "notes": ["A carrier's mass is the harmonic mean over directions.", "The distance to the next band is the least at one k-point, among the states within 0.1 eV of the edge.", "Values are capped at 50 mₑ. A heavier mass is only rough, and the interpolation's noise can make it far too light.", "Coordinates of k are in the reciprocal axes of the conventional cell.", "The remaining notes are on the crystal's structure and ground state.", "The gap of a halide in r²SCAN is typically 25 to 35% too narrow, by our tests."], "caution": "Some of these results are doubtful; see the notes after them.", "values": {"electron_mass_mₑ": 8.1, "electron_masses_by_direction_mₑ": {"at 11° from a": 3.8, "at 11° from the normal to the ab plane": 9.5, "along b": "over 50"}, "electron_density_of_states_mass_mₑ": 8.2, "effective_density_of_conduction_states_at_300_K_per_cm3": 5.9e+20, "conduction_bottom_at": "Γ", "distance_to_the_next_conduction_band_eV": 0.0, "hole_mass_mₑ": 39, "hole_masses_by_direction_mₑ": {"along [10−1]": 15, "across that direction": "over 50"}, "hole_density_of_states_mass_mₑ": 40, "effective_density_of_valence_states_at_300_K_per_cm3": 6.3e+21, "valence_top_at": "near k = (0.23, 0.08, 0.4)", "distance_to_the_next_valence_band_eV": 0.0}, "structure": {"cell": {"a": 6.016, "b": 14.763, "c": 8.387, "beta": 107.08}, "sites": [["Ba", "4e", 0, 0.0763, 0.25], ["Ti", "8f", 0.1936, 0.343, 0.1061], ["F", "4e", 0, 0.294, 0.25], ["F", "4e", 0, 0.8026, 0.25], ["F", "8f", 0.0814, 0.3607, 0.552], ["F", "8f", 0.1621, 0.208, 0.0757], ["F", "8f", 0.1835, 0.059, 0.9854], ["F", "8f", 0.2258, 0.4294, 0.2674]], "relaxed_in": "r²SCAN", "starting_structure": "a guess, made by putting other elements into another crystal's structure, and relaxing or resizing it with learned potentials"}, "ground_state": {"method": "r²SCAN", "program": "dft", "energy_above_hull_meV_per_atom": 32, "magnetic_order": "none"}, "notes_on_the_results": {"notes": ["Electrons, whose edge lies at Γ: 3.82 mₑ at 11° from a, 9.50 at 11° from the normal to the ab plane and 180 along b, with a harmonic mean of 8.05. Their density-of-states mass, with all bands and valleys, is 8.24 mₑ. At the edge's own wavevector, the next band lies 0.12 eV higher. Among the states within 0.1 eV of the edge, that vertical distance falls to zero.", "Holes, whose edge lies at a point near k = (0.23, 0.08, 0.4): 15.4 mₑ along [10−1] and 160 across that direction, with a harmonic mean of 38.7. Their density-of-states mass, with all bands and valleys, is 40.0 mₑ. At the edge's own wavevector, the next band lies 0.02 eV lower. Among the states within 0.1 eV of the edge, that vertical distance falls to zero.", "HSE06 puts the valence top at Γ, so the holes' masses may differ from these."], "on_the_method": {"known_error": "We have no test on bands as narrow as its electrons' and holes', whose masses depend strongly on the functional, and whose real carriers often hop as small polarons."}}, "run_times": {"this_property": ["r²SCAN single point with band energies, 4 runs (26 atoms, 40 k-points): from 14 s (bands at 53 k-points) to 35 s (bands at 298 k-points) on 16 vCPUs (AMD EPYC), summing to 1.8 min.", "r²SCAN single point with band energies (26 atoms, 40 k-points, bands at 1 k-point): 13 s on 4 vCPUs (AMD EPYC).", "BoltzTraP2, band interpolation and Boltzmann transport (26 atoms, 14 bands, 311 irreducible k-points): 10 s on 4 vCPUs (AMD EPYC).", "Together these used 31 vCPU-minutes."]}}